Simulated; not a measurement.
{"formula": "Ag3Ga2AlSe6", "space_group": "I-4", "property": "infrared spectrum", "method": {"name": "r²SCAN, from the harmonic vibrations at Γ and the Born charges", "program": "dft", "known_error": "In our tests of r²SCAN on 200 measured infrared and Raman lines of 41 crystals, half of the frequencies were within 1.6% and nine in ten within 7%, soft ones worst, but no intensity was compared with a measurement."}, "notes": ["By symmetry, the optical modes are 13A, seen in Raman spectra alone; and 16B + 20E, seen in both Raman and infrared spectra.", "Only a few kinds of bond are examined in naming a mode's motion, so it may also stretch others.", "The lines are at their harmonic, transverse frequencies. Stability away from Γ wasn't calculated. Intensities are areas, averaged over directions and for a mole of the formula as it's written. A relative one has the largest as 100, and is null where symmetry forbids the line. Brackets give the direction of the field that is absorbed. Only the main shares of the kinetic energy are given.", "The remaining notes are on the crystal's structure and ground state.", "r²SCAN puts Cu's and Ag's filled d levels too high, so such a compound's gap is typically 0.6 to 1.1 eV too narrow, and can close."], "values": {"infrared_active_lines": 36, "strongest_line_cm-1": 351, "its_intensity_km_per_mol": 630, "total_intensity_km_per_mol": 2372, "highest_polar_longitudinal_frequency_cm-1": 363, "lines": [{"frequency_cm-1": 24, "symmetry": "E (⊥ c)", "relative_intensity": 0, "raman_active": true, "kinetic_energy": "Ag 66%, Se 32%"}, {"frequency_cm-1": 25, "symmetry": "E (⊥ c)", "relative_intensity": 0, "raman_active": true, "kinetic_energy": "Ag 65%, Se 33%"}, {"frequency_cm-1": 26, "symmetry": "E (⊥ c)", "relative_intensity": 0, "raman_active": true, "kinetic_energy": "Ag 66%, Se 30%"}, {"frequency_cm-1": 42, "symmetry": "E (⊥ c)", "relative_intensity": 0, "raman_active": true, "kinetic_energy": "Ag 51%, Se 34%"}, {"frequency_cm-1": 43, "symmetry": "E (⊥ c)", "relative_intensity": 0, "raman_active": true, "kinetic_energy": "Ag 52%, Se 35%"}, {"frequency_cm-1": 44, "symmetry": "B (∥ c)", "relative_intensity": 0, "raman_active": true, "kinetic_energy": "Ag 81%, Se 17%"}, {"frequency_cm-1": 45, "symmetry": "A", "relative_intensity": null, "raman_active": true, "kinetic_energy": "Ag 82%, Se 16%"}, {"frequency_cm-1": 49, "symmetry": "B (∥ c)", "relative_intensity": 0, "raman_active": true, "kinetic_energy": "Ag 80%"}, {"frequency_cm-1": 49, "symmetry": "A", "relative_intensity": null, "raman_active": true, "kinetic_energy": "Ag 82%"}, {"frequency_cm-1": 54, "symmetry": "B (∥ c)", "relative_intensity": 0, "raman_active": true, "kinetic_energy": "Ag 77%"}, {"frequency_cm-1": 57, "symmetry": "B (∥ c)", "relative_intensity": 0, "raman_active": true, "kinetic_energy": "Ag 59%, Se 22%, Ga 15%"}, {"frequency_cm-1": 74, "symmetry": "E (⊥ c)", "relative_intensity": 0, "raman_active": true, "kinetic_energy": "Ga 44%, Se 37%, Ag 17%"}, {"frequency_cm-1": 80, "symmetry": "B (∥ c)", "relative_intensity": 0, "raman_active": true, "kinetic_energy": "Se 57%, Ga 38%"}, {"frequency_cm-1": 81, "symmetry": "E (⊥ c)", "relative_intensity": 0, "raman_active": true, "kinetic_energy": "Se 45%, Ga 27%, Ag 18%"}, {"frequency_cm-1": 83, "symmetry": "A", "relative_intensity": null, "raman_active": true, "kinetic_energy": "Se 62%, Ga 29%"}, {"frequency_cm-1": 86, "symmetry": "E (⊥ c)", "relative_intensity": 4, "raman_active": true, "kinetic_energy": "Ag 40%, Se 33%, Ga 20%"}, {"frequency_cm-1": 131, "symmetry": "E (⊥ c)", "relative_intensity": 5, "raman_active": true, "kinetic_energy": "Se 39%, Ag 37%, Ga 24%"}, {"frequency_cm-1": 134, "symmetry": "B (∥ c)", "relative_intensity": 1, "raman_active": true, "kinetic_energy": "Se 57%, Ga 33%"}, {"frequency_cm-1": 137, "symmetry": "E (⊥ c)", "relative_intensity": 1, "raman_active": true, "kinetic_energy": "Se 54%, Ag 33%"}, {"frequency_cm-1": 138, "symmetry": "E (⊥ c)", "relative_intensity": 11, "raman_active": true, "kinetic_energy": "Se 52%, Ag 30%"}, {"frequency_cm-1": 141, "symmetry": "A", "relative_intensity": null, "raman_active": true, "kinetic_energy": "Se 75%"}, {"frequency_cm-1": 147, "symmetry": "B (∥ c)", "relative_intensity": 23, "raman_active": true, "kinetic_energy": "Se 70%, Ag 17%"}, {"frequency_cm-1": 149, "symmetry": "B (∥ c)", "relative_intensity": 0, "raman_active": true, "kinetic_energy": "Se 87%"}, {"frequency_cm-1": 150, "symmetry": "A", "relative_intensity": null, "raman_active": true, "kinetic_energy": "Se 90%"}, {"frequency_cm-1": 151, "symmetry": "E (⊥ c)", "relative_intensity": 0, "raman_active": true, "kinetic_energy": "Se 69%, Ag 30%"}, {"frequency_cm-1": 151, "symmetry": "A", "relative_intensity": null, "raman_active": true, "kinetic_energy": "Se 97%"}, {"frequency_cm-1": 151, "symmetry": "E (⊥ c)", "relative_intensity": 0, "raman_active": true, "kinetic_energy": "Se 69%, Ag 30%"}, {"frequency_cm-1": 152, "symmetry": "B (∥ c)", "relative_intensity": 0, "raman_active": true, "kinetic_energy": "Se 80%, Ag 17%"}, {"frequency_cm-1": 153, "symmetry": "E (⊥ c)", "relative_intensity": 9, "raman_active": true, "kinetic_energy": "Se 70%, Ag 29%"}, {"frequency_cm-1": 154, "symmetry": "A", "relative_intensity": null, "raman_active": true, "kinetic_energy": "Se 82%, Ag 16%"}, {"frequency_cm-1": 161, "symmetry": "B (∥ c)", "relative_intensity": 0, "raman_active": true, "kinetic_energy": "Se 73%"}, {"frequency_cm-1": 173, "symmetry": "A", "relative_intensity": null, "raman_active": true, "kinetic_energy": "Se 100%"}, {"frequency_cm-1": 182, "symmetry": "A", "relative_intensity": null, "raman_active": true, "kinetic_energy": "Se 98%"}, {"frequency_cm-1": 183, "symmetry": "B (∥ c)", "relative_intensity": 0, "raman_active": true, "kinetic_energy": "Se 98%"}, {"frequency_cm-1": 195, "symmetry": "A", "relative_intensity": null, "raman_active": true, "kinetic_energy": "Se 97%"}, {"frequency_cm-1": 198, "symmetry": "B (∥ c)", "relative_intensity": 0, "raman_active": true, "kinetic_energy": "Se 95%"}, {"frequency_cm-1": 208, "symmetry": "A", "relative_intensity": null, "raman_active": true, "kinetic_energy": "Se 100%"}, {"frequency_cm-1": 237, "symmetry": "B (∥ c)", "relative_intensity": 27, "raman_active": true, "kinetic_energy": "Ga 53%, Se 46%", "motion": "stretches Ga–Se"}, {"frequency_cm-1": 237, "symmetry": "E (⊥ c)", "relative_intensity": 54, "raman_active": true, "kinetic_energy": "Se 51%, Ga 49%", "motion": "stretches Ga–Se"}, {"frequency_cm-1": 240, "symmetry": "E (⊥ c)", "relative_intensity": 42, "raman_active": true, "kinetic_energy": "Se 52%, Ga 48%", "motion": "stretches Ga–Se"}, {"frequency_cm-1": 242, "symmetry": "E (⊥ c)", "relative_intensity": 5, "raman_active": true, "kinetic_energy": "Ga 52%, Se 48%", "motion": "stretches Ga–Se"}, {"frequency_cm-1": 243, "symmetry": "B (∥ c)", "relative_intensity": 23, "raman_active": true, "kinetic_energy": "Se 51%, Ga 48%", "motion": "stretches Ga–Se"}, {"frequency_cm-1": 246, "symmetry": "E (⊥ c)", "relative_intensity": 14, "raman_active": true, "kinetic_energy": "Ga 65%, Se 34%", "motion": "stretches Ga–Se"}, {"frequency_cm-1": 252, "symmetry": "A", "relative_intensity": null, "raman_active": true, "kinetic_energy": "Ga 50%, Se 49%", "motion": "stretches Ga–Se"}, {"frequency_cm-1": 256, "symmetry": "B (∥ c)", "relative_intensity": 4, "raman_active": true, "kinetic_energy": "Se 51%, Ga 48%", "motion": "stretches Ga–Se"}, {"frequency_cm-1": 346, "symmetry": "B (∥ c)", "relative_intensity": 50, "raman_active": true, "kinetic_energy": "Al 80%, Se 19%", "motion": "stretches Al–Se"}, {"frequency_cm-1": 351, "symmetry": "E (⊥ c)", "relative_intensity": 100, "raman_active": true, "kinetic_energy": "Al 82%, Se 17%", "motion": "stretches Al–Se"}, {"frequency_cm-1": 355, "symmetry": "E (⊥ c)", "relative_intensity": 0, "raman_active": true, "kinetic_energy": "Al 82%, Se 16%", "motion": "stretches Al–Se"}, {"frequency_cm-1": 358, "symmetry": "A", "relative_intensity": null, "raman_active": true, "kinetic_energy": "Al 80%, Se 20%", "motion": "stretches Al–Se"}]}, "structure": {"cell": {"a": 6.013, "c": 32.902}, "sites": [["Ag", "2a", 0, 0, 0], ["Ag", "2c", 0, 0.5, 0.25], ["Ag", "4e", 0, 0, 0.3341], ["Ag", "4f", 0, 0.5, 0.5832], ["Ga", "2b", 0, 0, 0.5], ["Ga", "2d", 0, 0.5, 0.75], ["Ga", "4e", 0, 0, 0.1667], ["Al", "4f", 0, 0.5, 0.0832], ["Se", "8g", 0.2147, 0.2506, 0.1244], ["Se", "8g", 0.2151, 0.251, 0.4581], ["Se", "8g", 0.2182, 0.2505, 0.7918]], "relaxed_in": "r²SCAN", "starting_structure": "a guess, made by putting other elements into another crystal's structure, and relaxing or resizing it with learned potentials"}, "ground_state": {"method": "r²SCAN", "program": "dft", "energy_above_hull_meV_per_atom": 0, "magnetic_order": "none"}, "notes_on_the_results": {"notes": ["The Born charges, as means over directions and each element's atoms, are 1.18 for Ag, 2.71 for Ga, 2.58 for Al and −1.92 for Se. A line's dipole needn't follow from the mean Born charges, since their principal values run from −2.75 to −1.24 for Se."]}, "run_times": {"this_property": ["r²SCAN DFPT Γ-point phonons, permittivity and Born charges with their ground state (24 atoms, 49 k-points, further k-points of its own for the field's response): 4.4 min on 16 vCPUs (AMD EPYC)."]}}